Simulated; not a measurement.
{"material": "Cmcm BaPd(010) on P4₂/mnm MgF₂(100)", "family": "metals on semiconductors and insulators", "design": {"substrate": "MgF2", "film": "BaPd", "fit": 1}, "method": "One abrupt interface between two stoichiometric slabs in vacuum, at 0 K, with the film strained to the substrate. Indices are on the axes of each space group's standard setting. Each crystal was relaxed beforehand in r²SCAN+rVV10 in VASP. The learned potential PET-MAD ranked its faces and endings, and with D3 chose the arrangement, and but for magnetic metals and some other magnets set the film's thinning and inner displacements and each slab's far face, which DFT holds as they are. r²SCAN+rVV10 in our DFT code (PAW, 480 eV, dipole correction) relaxed up to 6 Å on each side of the interface, and the same atoms of each slab alone, for up to three pairs of endings. The values are those of the pair with the highest work of separation less the cost of its two cuts, which is the potential's less what the bare slabs gain in DFT. Band edges are those of the unstrained bulk crystals in HSE06, plus any spin–orbit shift from r²SCAN in VASP, lined up by the atoms' potentials in each slab's middle, and followed to the interface along any field there.", "check_against_measurements": {"summary": "The barriers were compared with published measurements on 249 pairs, whatever face was measured and with a pair's two barriers related by its measured gap, and were 0.45 eV off for electrons and 0.53 for holes (root mean square), with the largest misses on wide gaps. Their differences between two substrates under one metal beat predicting none, though for electrons only narrowly without the gaps of over 5 eV, but those between two metals on one substrate didn't: they were 0.44 eV off against 0.38, though 70% of those measured at 0.2 eV or more had the right sign. The works were compared with those of 62 pairs, mostly from liquid drops on ceramics or glass and then raised by 28% (the median by which the solid metals' calculated surface energies exceed their liquids' measured surface tensions), and were 0.76 J/m² too high on average, most of all on nitrides, SiC and diamond, and their differences were worse than predicting none (1.04 against 0.54 J/m²). The dipole is unchecked. Where two metals' barriers were calculated to differ by 0.65 eV or more, the measured difference was typically a third of that, so a ranking of metals is the calculation's, and may not hold in real contacts. The 25 electron barriers that were calculated at 0.6 eV or less, with 1.5 eV or more for holes, were 0.5 eV too low on average. About a fifth of the library was added after this comparison: most of its magnets, ordered alloys and semimetals, every crystal of over 24 atoms, and those with Pr, Nd or a noble gas. Eleven electron barriers with those metals, seven of them Cr's, were then 0.77 eV off, or 0.43 without Cr on BN, which was 2.2 eV too low. Three more were stopped unfinished.", "properties": {"electron barrier": {"bar": "missed, with an error in a change of substrate of 0.63 eV, against a bar of 0.40 and 1.31 for predicting no change", "least_change_taken_as_resolved": "0.65 eV"}, "hole barrier": {"bar": "missed, with an error in a change of substrate of 0.80 eV, against a bar of 0.40 and 1.71 for predicting no change", "least_change_taken_as_resolved": "0.8 eV"}}, "failed": {"a barrier's change between two metals on one substrate": "an error of 0.44 eV, against a bar of 0.40 and 0.38 for predicting no change", "work of separation": "an error in a change of 1.04 J/m², against a bar of 0.45 and 0.54 for predicting no change"}}, "known_limit": "Against measurements of liquid metals on crystals with a gap, this method's works of separation did worse than predicting no change. They are those of ideal, clean faces, and can be many times the measured ones, above all on diamond, SiC and nitrides.", "warnings": ["Nothing tests how far the two crystals would react in time, or whether this interface could be grown. Other faces, endings or oxygen contents can give very different values."], "substrate": {"formula": "MgF2", "space_group": "P4_2/mnm", "lattice_lengths_A": [4.586, 4.586, 3.027], "face": "(100)", "cells_in_the_ending": 1, "outer_planes_before_relaxing": "F, Mg at 0.9 Å, F at 1.8 Å, F at 2.3 Å", "on_the_relaxed_bare_face": "each element's outermost atom lies at a depth of 0.0 Å for F and 1.0 Å for Mg", "hse06_gap_eV": 9.63, "r2scan_rvv10_gap_without_spin_orbit_coupling_eV": 8.14, "spin_orbit_coupling_included": false, "bare_ionisation_energy_eV": 11.61, "bare_electron_affinity_eV": 1.98}, "film": {"formula": "BaPd", "space_group": "Cmcm", "lattice_lengths_A": [4.395, 11.812, 4.611], "face": "(010)", "cells_in_the_ending": 1, "outer_planes_before_relaxing": "Ba, Pd at 0.8 Å, Pd at 2.5 Å", "on_the_relaxed_bare_face": "each element's outermost atom lies at a depth of 0.0 Å for Ba and 1.0 Å for Pd", "note": "The lattice lengths are the unstrained crystal's, and the bare levels the strained film's.", "bare_work_function_eV": 2.22}, "fit": "2 cells of BaPd(010) on 3 of MgF₂(100), with [001] along [010], in 41.6 Å² and 88 atoms; the film is strained by +3.3% and −0.5% in the plane and −1.6% along its normal", "values": {"electron_barrier_eV": 1.03, "hole_barrier_eV": 8.6, "work_of_separation_J_per_m2": 0.53, "shortest_distance_across_A": 2.65, "interface_dipole_eV": -0.79}, "standard_errors": {}, "definitions": {"electron_barrier_eV": "The substrate's conduction edge less the Fermi level.", "hole_barrier_eV": "The Fermi level less the substrate's valence edge.", "work_of_separation_J_per_m2": "The energy to part the interface into two relaxed slabs, with the film still strained.", "shortest_distance_across_A": "The shortest distance between an atom of the substrate and one of the film.", "interface_dipole_eV": "How far joining raises the film's levels against the substrate's, from where a common vacuum level puts them."}, "search": ["the learned potential PET-MAD, with D3's dispersion, relaxed 32 placings, and has a work of separation of 0.73 J/m² for this one", "MgF₂ ends, before relaxing and in one cell of its face, in F, Mg at 0.9 Å, F at 1.8 Å, F at 2.3 Å", "BaPd ends, before relaxing and in one cell of its face, in Ba, Pd at 0.8 Å, Pd at 2.5 Å"], "other_endings": [], "bonding": "shortest distance across 2.65 Å (Ba–F, the film's atom first); contacts within 1.17 times their covalent radii and 0.7 Å of both atoms' shortest: Ba–F 7.2 per nm² at 2.65–2.88 Å", "structure": {"cell_A": [[0.0, 4.586, 0.0], [-9.08, 0.0, 0.0], [0.0, 0.0, 43.2]], "symbols": "F Mg F F Mg F F Mg F F Mg F F Mg F F Mg F F Mg F F Mg F F Mg F F Mg F F Mg F F Mg F F Mg F F Mg F F Mg F F Mg F F Mg F F Mg F F Mg F F Mg F F Mg F F Mg F F Mg F F Mg F Ba Pd Pd Ba Ba Pd Pd Ba Ba Pd Pd Ba Ba Pd Pd Ba", "substrate_atoms": 72, "positions_from_the_learned_potential_A": [[-6.05, 1.64, 6.75], [-4.54, 2.24, 7.73], [-6.05, 3.31, 8.58], [-4.54, 0.95, 9.19], [-6.05, 0.0, 10.07], [-4.54, 3.66, 10.96], [-6.05, 1.37, 11.48], [-4.54, 2.29, 12.38], [-6.05, 3.2, 13.28], [-4.54, 0.9, 13.77], [-6.05, 0.0, 14.67], [-4.54, 3.68, 15.58], [-6.05, 1.39, 16.06], [-4.54, 2.29, 16.97], [-6.05, 3.2, 17.87], [-4.54, 0.9, 18.35], [-6.05, 0.0, 19.26], [-4.54, 3.69, 20.22], [-6.04, 1.34, 20.75], [-4.54, 2.3, 21.58], [-6.06, 3.22, 22.52], [-4.54, 1.03, 23.15], [-6.07, 4.56, 23.9], [-4.54, 3.88, 24.93], [-3.03, 1.64, 6.75], [-1.51, 2.24, 7.73], [-3.03, 3.31, 8.58], [-1.51, 0.95, 9.19], [-3.03, 0.0, 10.07], [-1.51, 3.66, 10.96], [-3.03, 1.37, 11.48], [-1.51, 2.29, 12.38], [-3.03, 3.2, 13.28], [-1.51, 0.9, 13.77], [-3.03, 0.0, 14.67], [-1.51, 3.68, 15.58], [-3.03, 1.39, 16.06], [-1.51, 2.29, 16.97], [-3.03, 3.2, 17.87], [-1.51, 0.9, 18.35], [-3.03, 0.0, 19.26], [-1.51, 3.69, 20.21], [-3.04, 1.34, 20.75], [-1.52, 2.29, 21.54], [-3.02, 3.22, 22.53], [-1.52, 1.03, 23.1], [-3.01, 4.56, 23.91], [-1.45, 3.91, 24.91], [-0.0, 1.64, 6.75], [-7.57, 2.24, 7.73], [-0.0, 3.31, 8.58], [-7.57, 0.95, 9.19], [-0.0, 0.0, 10.07], [-7.57, 3.66, 10.96], [-9.08, 1.37, 11.48], [-7.57, 2.29, 12.38], [0.0, 3.2, 13.28], [-7.57, 0.9, 13.77], [0.0, 0.0, 14.67], [-7.57, 3.68, 15.58], [0.0, 1.39, 16.06], [-7.57, 2.29, 16.97], [0.0, 3.2, 17.87], [-7.57, 0.9, 18.35], [0.0, 0.0, 19.26], [-7.56, 3.69, 20.21], [-9.08, 1.33, 20.75], [-7.56, 2.29, 21.54], [-9.08, 3.2, 22.47], [-7.56, 1.03, 23.09], [-9.08, 4.57, 23.78], [-7.63, 3.92, 24.91], [-2.29, 1.08, 36.45], [-0.02, 3.38, 35.45], [-0.02, 1.09, 34.0], [-2.29, 3.38, 33.17], [-0.02, 1.1, 30.65], [-2.27, 3.39, 29.87], [-2.32, 1.09, 28.4], [-4.56, 3.33, 27.51], [-6.83, 1.08, 36.45], [-4.56, 3.38, 35.45], [-4.56, 1.09, 34.0], [-6.83, 3.38, 33.17], [-4.56, 1.08, 30.69], [-6.85, 3.39, 29.87], [-6.8, 1.1, 28.4], [-0.01, 3.42, 27.33]], "relaxed_positions_A": [[-6.05, 1.64, 6.75], [-4.54, 2.24, 7.73], [-6.05, 3.31, 8.58], [-4.54, 0.95, 9.19], [-6.05, 0.0, 10.07], [-4.54, 3.66, 10.96], [-6.05, 1.37, 11.48], [-4.54, 2.29, 12.38], [-6.05, 3.2, 13.28], [-4.54, 0.9, 13.77], [-6.05, 0.0, 14.67], [-4.54, 3.68, 15.58], [-6.05, 1.39, 16.06], [-4.54, 2.29, 16.97], [-6.05, 3.2, 17.87], [-4.54, 0.9, 18.35], [-6.05, 0.0, 19.26], [-4.54, 3.66, 20.17], [-6.04, 1.37, 20.7], [-4.54, 2.32, 21.63], [-6.07, 3.28, 22.47], [-4.54, 1.02, 23.13], [-6.08, 4.57, 23.98], [-4.54, 3.77, 24.83], [-3.03, 1.64, 6.75], [-1.51, 2.24, 7.73], [-3.03, 3.31, 8.58], [-1.51, 0.95, 9.19], [-3.03, 0.0, 10.07], [-1.51, 3.66, 10.96], [-3.03, 1.37, 11.48], [-1.51, 2.29, 12.38], [-3.03, 3.2, 13.28], [-1.51, 0.9, 13.77], [-3.03, 0.0, 14.67], [-1.51, 3.68, 15.58], [-3.03, 1.39, 16.06], [-1.51, 2.29, 16.97], [-3.03, 3.2, 17.87], [-1.51, 0.9, 18.35], [-3.03, 0.0, 19.26], [-1.52, 3.66, 20.15], [-3.04, 1.37, 20.7], [-1.53, 2.31, 21.57], [-3.01, 3.28, 22.47], [-1.52, 1.02, 23.06], [-3.0, 4.57, 23.98], [-1.42, 3.82, 24.82], [-0.0, 1.64, 6.75], [-7.57, 2.24, 7.73], [-0.0, 3.31, 8.58], [-7.57, 0.95, 9.19], [-0.0, 0.0, 10.07], [-7.57, 3.66, 10.96], [-9.08, 1.37, 11.48], [-7.57, 2.29, 12.38], [0.0, 3.2, 13.28], [-7.57, 0.9, 13.77], [0.0, 0.0, 14.67], [-7.57, 3.68, 15.58], [0.0, 1.39, 16.06], [-7.57, 2.29, 16.97], [0.0, 3.2, 17.87], [-7.57, 0.9, 18.35], [0.0, 0.0, 19.26], [-7.56, 3.66, 20.15], [-9.08, 1.36, 20.69], [-7.55, 2.31, 21.57], [-9.08, 3.26, 22.38], [-7.56, 1.02, 23.05], [-9.08, 4.57, 23.79], [-7.66, 3.82, 24.82], [-2.28, 1.03, 36.42], [-0.02, 3.33, 35.42], [-0.01, 1.04, 33.97], [-2.29, 3.33, 33.14], [-0.02, 1.04, 30.61], [-2.27, 3.33, 29.81], [-2.29, 1.03, 28.32], [-4.55, 3.26, 27.43], [-6.82, 1.03, 36.42], [-4.56, 3.33, 35.42], [-4.55, 1.04, 33.97], [-6.83, 3.33, 33.14], [-4.56, 1.03, 30.65], [-6.84, 3.33, 29.81], [-6.82, 1.03, 28.33], [-0.01, 3.34, 27.27]], "largest_force_eV_per_A": 0.07}, "run_times": ["structure search with the learned potential PET-MAD and D3 (88 atoms): 137 s on 16 vCPUs (AMD EPYC).", "r²SCAN+rVV10 potentials and edges of a bulk crystal in our DFT code (6 atoms): 3 s on 16 vCPUs (AMD EPYC).", "HSE06 band edges of a bulk crystal in our DFT code (6 atoms): 5 s on 16 vCPUs (Intel Xeon).", "r²SCAN+rVV10 relaxation of a slab in our DFT code, 2 runs (16 to 88 atoms): 24 to 759 s each on 16 vCPUs (AMD EPYC).", "r²SCAN+rVV10 single point of a slab in our DFT code, 2 runs (16 to 88 atoms): 37 to 534 s each on 16 vCPUs (AMD EPYC).", "r²SCAN+rVV10 relaxation of a slab in our DFT code (72 atoms): 38 s on 16 vCPUs (AMD EPYC).", "r²SCAN+rVV10 single point of a slab in our DFT code (72 atoms): 71 s on 16 vCPUs (AMD EPYC)."]}